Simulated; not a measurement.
{"what": "One Br atom of 25 eV hits a rearranged form of bare β-Si₃N₄(0001), along the normal, as an ion from a plasma would", "aimed_at": "point 1 of an evenly scattered sequence", "series": "Other records change one of the energy, the projectile, the angle, the aim and the surface.", "method": "Born–Oppenheimer dynamics on r²SCAN forces from plane-wave PAW DFT in VASP, at a cutoff of 400 eV, with the PAW files Si_GW, N_GW_new, H_GW and Br_GW, the Γ point, Gaussian smearing of 0.08 eV and no dipole correction. Our script moved the atoms by velocity Verlet, with a varying time step. The slab was relaxed in r²SCAN, to forces of 0.02 eV/Å, and starts at rest, with no thermal or zero-point motion. The Br arrives as a neutral atom with 25 eV far from the surface, and stands for an ion that has been neutralised on its way in. It starts spin-polarised, and the total spin is free to change. The atoms at the slab's back are on weak springs, with friction and a mass of at least 16 daltons, so that they take up the shock as a deep solid would. Atoms over 4.9 Å to the side of the first contact have a weaker friction, which takes up what would have spread sideways, unless the projectile has touched them or they're off their sites. Spin-polarised states are tried as atoms come loose. They're also tried every 70 steps while a bond is broken. From 191 fs on, up to 32 more trials come every four steps while a recoil of B, C, N, O, S, Se, Mo or W that has been torn from its bonds has no moment, or has come back with a high spin (when a lower one is tried), and up to 20 of them every ten steps while a bond is broken and there's no spin. A torn recoil counts as loose. If a trial's state is lower, and the atom or group that gains the moment is loose, that gets the difference back as motion, having been pulled back by too high a state. Otherwise the difference is lost. Whatever comes clear of the slab is taken out of the cell, and its energy is corrected for the rest of its way by calculating it and the slab apart. The run ends 60 fs after the last atom had 1 eV or was on its way out, or at a limit of time or steps. It goes on for up to 510 fs after the hardest collision while a halogen, or a projectile heavier than He, is driven in and most of the energy is potential, since it may then rebound. If a bond has changed, an atom other than H is over 2 Å from its place, or the slab has gained or lost an atom, it's then relaxed with its back held, which is a sudden quench.", "surface": "The slab was cut from the bulk crystal, with five atomic planes. Its lowest layers are held at the bulk's places, and their cut bonds are capped with H. Its top was annealed with the learned potential PET-MAD-S 1.6, and r²SCAN+rVV10 then chose among several forms. This is the cleaved face, whose threefold Si and twofold N atoms have states in the gap. The crystal's own narrow channels run straight through the slab, to its held back. All that, and any count in its name, describes the surface as it was first made. A further search with nothing added, on learned potentials and then in DFT, found a rearranged form, which is the start here. Its energy against the first, in eV a cell, is -1.51 in r²SCAN+rVV10, -1.93 in RPBE and -1.71 in rev-vdW-DF2. Back bonds broken: 3 Si–N. New ones: 9 Si–N. Pairs of tetrahedra that share an edge, which may be unusually reactive: 9, against 0 at first. A real surface needn't have this form. The cell is Si₄₅N₆₀H₁₈, over 150 Å², and 7.5 Å thick. Here only 60 atoms count as its back, and the rest are free.", "known_errors": "This is one trajectory, and no yield or mean. The first collision changes smoothly with the aim and the energy, but what leaves and what damage stays can change wholly with a shift of a few tenths of an Å, as a real surface's vibrations would bring. The surface is undamaged, where one under a plasma is soon disordered. The electrons stay in their ground state, so an ion's neutralisation energy and any heating of the electrons are left out. Along the part of its path that lies no more than 1 Å outside the slab, Lindhard and Scharff's formula puts the projectile's loss to them at 1.2 eV (5% of its energy), which is only a rough guide for so slow an atom, and ignores the slab's gap, which should lessen it. The usual cells' sizes and frictions were tested with the learned potential NEP89 and a ZBL repulsion, on 780 impacts of Ar at 25 to 75 eV on 13 surfaces, against cells of about 800 to 1,500 atoms, which for the amorphous ones were wider but no deeper. The projectile's fate was the same in 97%, and the energy that it kept differed by a mean 0.4% of the impact's. Where either cell lost an atom off its top, both lost as many in about 70%. The counts of broken bonds differed by 28% of their mean. This sort of impact hasn't been checked against measurements.", "depths": "Depths count down from the host's top, which is the highest atom of its own elements in the slab at rest, outside any loose molecule, and are negative above that. Bonds are judged by distance.", "first_atoms_near_the_line_of_flight_in_r²SCAN": [{"atom": "N", "depth_Å": 0.78, "off_the_line_by_Å": 1.78, "bonded_to": "3 Si", "its_shortest_bond_Å": 1.73, "Bader_charge_e": -2.25}, {"atom": "Si", "depth_Å": 1.86, "off_the_line_by_Å": 0.46, "bonded_to": "4 N", "its_shortest_bond_Å": 1.73, "Bader_charge_e": 3.04}, {"atom": "N", "depth_Å": 1.71, "off_the_line_by_Å": 1.51, "bonded_to": "3 Si", "its_shortest_bond_Å": 1.77, "Bader_charge_e": -2.27}, {"atom": "N", "depth_Å": 1.88, "off_the_line_by_Å": 1.54, "bonded_to": "3 Si", "its_shortest_bond_Å": 1.77, "Bader_charge_e": -2.28}], "outcome_in_r²SCAN": "The Br stays, and once relaxed lies 1.9 Å above the host's top, bonded to 1 Si (2.16 Å). Nothing leaves within 609 fs. Once relaxed, atoms of the slab that have moved by over 1 Å: 1 Si (it began 0.7 Å beneath the host's top). The furthest move is 1.16 Å. Bonds between its remaining atoms that are broken: 1 Si–N. New ones: none.", "the_trajectory_in_r²SCAN": {"fs": 609, "steps": 259, "the_projectile's_greatest_depth_Å": 0.88, "its_closest_approaches_Å": {"N": 2.04, "Si": 1.69}, "greatest_kinetic_energy_of_one_of_the_slab's_atoms_eV": {"Si": {"in_the_trajectory": 5.94, "from_a_head-on_collision_of_two_free_atoms": 19.24}, "N": {"in_the_trajectory": 3.17, "from_a_head-on_collision_of_two_free_atoms": 12.69}}, "where_the_energy_is_at_the_end_eV": {"the_motion_of_all_that_left": 0.0, "the_motion_of_all_that_stayed": 1.33, "potential_energy": 2.18, "taken_up_by_friction": 21.73, "lost_by_the_total's_error": -0.24}, "some_steps": {"columns": ["fs", "the projectile's depth, Å", "its kinetic energy, eV", "its nearest atom, Å", "the slab's kinetic energy, eV", "the potential energy, eV"], "rows": [[1.2, -2.31, 25.28, "N 3.56", 0.0, -0.28], [9.2, -1.68, 25.51, "N 3.03", 0.01, -0.53], [17.2, -1.05, 25.62, "N 2.55", 0.07, -0.7], [25.2, -0.43, 24.06, "N 2.16", 0.24, 0.7], [34.8, 0.25, 14.89, "Si 1.75", 2.1, 8.01], [37.4, 0.39, 10.54, "Si 1.69", 4.17, 10.3], [54.4, 0.82, 1.16, "Si 2.18", 8.94, 14.7], [95.7, 0.65, 1.03, "N 2.42", 5.04, 14.39], [193.9, -1.73, 4.01, "Si 2.82", 4.72, 5.4], [309.4, -3.02, 2.44, "Si 2.14", 4.37, 2.54], [443.6, -2.84, 1.81, "Si 2.31", 2.43, 1.68], [575.5, -0.66, 0.27, "Si 2.34", 1.26, 2.36]]}}, "the_hardest_collision": {"about": "The step with the greatest force on the projectile, before anything had left. Its potential energy counts from the slab at rest and the projectile far away, and is a single point in each method on r²SCAN's structures.", "fs": 37.4, "depth_Å": 0.39, "nearest_atom": "Si", "distance_Å": 1.69, "r²SCAN_force_eV_per_Å": 34.0, "the_projectile's_kinetic_energy_eV": 10.54, "potential_energy_eV": {"r²SCAN": 10.3, "r²SCAN+rVV10": 10.08, "PBEsol": 9.5, "RPBE": 11.02}, "the_methods'_spread": "1.52 eV, which is 6% of the impact's energy", "potential_energy_in_tests_eV": {"r²SCAN with a cutoff of 600 eV": 10.29}}, "afterwards": {"about": "The slab was relaxed in r²SCAN to forces of 0.06 eV/Å, which can leave a few tenths of an eV of strain. The lasting energy is that of this slab over the untouched slab's and the free projectile's. The other methods' are single points on r²SCAN's structures.", "lasting_energy_eV (negative is downhill)": {"r²SCAN": -1.83, "r²SCAN+rVV10": -1.9, "PBEsol": -1.75, "RPBE": -1.57}, "methods_on_its_sign": "they agree", "starting_places_with_no_like_atom_within_1_Å": "1 Si", "net_moment_before_and_after_μB": [0.0, 1.0], "the_projectile's_place": "1.54 0.03 1.87", "the_furthest_moves_of_over_1_Å": ["Si from 2.79 0.11 -0.66 to 3.11 0.37 0.42"]}, "starting_structure": {"about": "36 atoms at and beneath the first contact, relaxed in r²SCAN. All places are in Cartesian Å, with x and y from the aim, and z from the host's top. The line of flight crosses x = y = 0 at z = 1.99.", "cell": [[-6.579, 11.395, 0.0], [-13.158, 0.0, 0.0], [0.0, 0.0, 21.5]], "r²SCAN_gap_on_these_k-points_eV": 3.24, "atoms": ["N -2.62 2.99 0.00", "N 3.95 -0.81 0.00", "N 0.45 -3.38 -0.46", "N 0.45 4.22 -0.46", "N 2.87 1.80 -0.53", "N -3.71 -2.00 -0.53", "Si -1.06 3.11 -0.61", "Si -1.06 -4.48 -0.61", "Si 2.79 0.11 -0.66", "N 0.05 1.78 -0.78", "Si 1.53 2.92 -0.90", "N -1.05 -1.08 -1.71", "Si -0.14 0.44 -1.86", "N 1.54 -0.16 -1.88", "Si -2.77 -1.41 -1.93", "Si 3.81 2.39 -1.93", "Si -0.09 -2.56 -1.94", "N -3.85 -0.08 -1.99", "N 2.73 3.72 -1.99", "N -1.28 -3.78 -2.19", "N -1.28 3.81 -2.19", "N -0.73 1.16 -3.36", "Si 2.56 -2.91 -3.39", "Si -4.02 0.89 -3.39", "N 0.87 -2.59 -3.40", "N 3.31 1.48 -3.40", "N -3.27 -2.32 -3.40", "N 3.35 -1.38 -3.42", "N -3.23 2.42 -3.42", "Si 2.35 0.03 -3.44", "Si -1.55 2.71 -3.44", "Si -0.40 0.30 -4.86", "N 1.32 0.12 -4.86", "N -1.08 -1.29 -4.86", "Si -0.04 -2.67 -4.86", "Si -2.79 -1.50 -4.86"]}, "run_times": ["r²SCAN relaxation in VASP (123 atoms): 603 s on 32 vCPUs (Intel Xeon).", "single points of a free atom or molecule in VASP, in several spin states (r²SCAN), 2 runs (1 atoms): 69 s each on 16 vCPUs (AMD EPYC).", "a leg of a r²SCAN trajectory in VASP, 4 runs (124 atoms): 5,287 to 7,446 s each on 32 vCPUs (AMD EPYC, Intel Xeon).", "single points in VASP (r²SCAN, r²SCAN+rVV10, PBEsol, RPBE), 3 runs (123 to 124 atoms): 284 to 541 s each on 32 vCPUs (AMD EPYC, Intel Xeon).", "single points of a free atom or molecule in VASP, in several spin states (r²SCAN, r²SCAN+rVV10, PBEsol, RPBE) (1 atoms): 70 s on 16 vCPUs (AMD EPYC).", "r²SCAN relaxation in VASP, after an impact (124 atoms): 1,833 s on 32 vCPUs (AMD EPYC).", "r²SCAN single point in VASP, with Bader's charges by critic2 (123 atoms): 191 s on 32 vCPUs (Intel Xeon).", "single point in VASP (r²SCAN), 2 runs (123 to 124 atoms): 147 to 251 s each on 32 vCPUs (AMD EPYC, Intel Xeon)."]}